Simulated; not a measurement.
{"reaction": "NbCl5 + SiF2 → Nb(SiClF2)Cl4", "what": "Insertion in the gas: SiF2 inserts into the Nb–Cl bond.", "about": "One reaction of two uncharged molecules in the gas. The first is a precursor for atomic layer or chemical vapour deposition, a fragment of one or the product of its earlier exchanges, and the other a co-reactant, etchant, by-product or radical that it may meet. Such reactions run where doses overlap, and are only analogues of those on a surface. The reaction was listed by rule, so the same pair may react faster in another way, and its molecules may never have been made. Each is taken as a monomer, though some, such as BH3 and many of Al's, dimerise. Formulas show which atoms are joined, and no multiple bonds.", "method": {"program": "PySCF 2.15.1, in Gaussian basis sets with density fitting. Elements beyond Kr have scalar-relativistic core potentials, and lighter ones no relativity.", "search": "The learned potential OrbMol-v2 searched each molecule's shapes, conformers and spins. It sought the path from random guesses with the bonds half made, and by drawing the free molecules together, and followed each saddle down on both sides. Isomers of one complex are taken to interconvert freely.", "structures": "The lowest few forms of each molecule and the lowest path's saddles were relaxed in ωB97X-D3(BJ), in def2-TZVP with def2-SVP on C and H. So were that path's intermediates, and the reactants' complex and the deepest one where the potential binds them by over 34 kJ/mol, in one whole spin. That functional also gave the harmonic vibrations (by finite differences), the dipoles, the Mayer bond orders and the Hirshfeld charges, whose free atoms are spherical, spin-restricted Hartree–Fock ones.", "energies": "Single points on those structures in def2-TZVPD, with no counterpoise correction. ωB97M-V is the main method, and each molecule has the spin that is lowest in it. Open shells are unrestricted, and so is a singlet saddle, pair's complex or molecule with a partly filled d shell, where ωB97X-D3(BJ) finds that lower. Those states were tested for stability only in that functional, from which the others start. The d⁰ molecules of Cr, Ru and Os were tested too, unless a doubt says otherwise, but are taken as open shells only where all four functionals prefer that by 8 kJ/mol or more, since exact exchange favours it. Other singlet molecules are restricted and untested. r²SCAN has no exact exchange, and usually puts barriers too low. Spin–orbit coupling is left out, but for the levels of free O, OH and halogen atoms, which are from separate first-order PBE0 runs in our DFT code.", "CCSD(T)": "On restricted Hartree–Fock orbitals with a frozen core, in def2-TZVPP, plus MP2's change on going to def2-QZVPP. It isn't extrapolated to a complete basis. Transition metals' outer s and p shells, and the d shells of Ga to Br and In to I, are correlated in these valence bases with no counterpoise correction, which overbinds their saddles and complexes (by up to 26 kJ/mol, or 39%, in a few tests in MP2).", "thermal_terms": "Ideal gases at 1 bar, of rigid rotors with unscaled harmonic vibrations, each in one conformer. The entropy of modes under about 100 cm⁻¹ is damped by Grimme's formula. All the methods share these terms.", "rates": "Transition-state theory from the free reactants over each saddle, with Eckart's tunnelling. That is in series with their meeting, as hard spheres 5 Å across, and with the products' parting, by detailed balance with such a meeting (or for a single product, with its falling apart at kT/h). They're forward rates, in the limit of high pressure, with any complex in a steady state. An error of 10 kJ/mol changes one eightfold at 300 °C. The shared entropies' error can be tenfold too, and isn't in the spread."}, "known_errors": ["Against measurements on small molecules, ωB97M-V missed three of our five marks. Its reaction enthalpies are off by 7 kJ/mol on average (8%) in 27 cases with no transition metal, which passed, and by 20 (24%) in 14 with one, which missed. Its 16 rates of abstraction are off threefold on average, which passed. Its 12 other rates are off twentyfold, and their changes between like cases by 106%, which missed. The worst are its only two of transition metals: Ti(NMe2)4 with NH3 is ten million times too slow, for no known reason, and Fe(CO)4 with H2, which changes spin, 20,000 times too fast. Its 20 activation energies are off by 7 kJ/mol (42%), which missed. In that order CCSD(T), which lacks that Ti case, is off by 6%, 16%, elevenfold, eightfold and 21%. Four more cases have no calculated rate. Nearly all the rates are of silanes and germanes, and none is of Mo, W, Ru, Rh or Ir, nor of an exchange between centres, a silylation, an addition to an oxo or a transfer of O.", "In 47 random cases with a rate, most of them small, a separate search from other random starts gave one over ten times higher in 1 (2%), by 300,000 times, and over ten times lower in 2.", "DFT refines only the potential's lowest saddle for a stage, unless that fails. "], "molecules": {"NbCl5": {"spin": "singlet", "reacting_bonds": ["Nb–Cl 2.30 Å, order 1.13"], "charges_e": ["Nb +0.74"], "dipole_D": 0.02, "symmetry_number": 6}, "SiF2": {"spin": "singlet", "dipole_D": 1.09, "symmetry_number": 2}, "Nb(SiClF2)Cl4": {"spin": "singlet", "reacting_bonds": ["Nb–Si 2.57 Å, order 0.93", "Si–Cl 2.04 Å, order 1.18"], "charges_e": ["Nb +0.63", "Si +0.32"], "dipole_D": 1.82, "symmetry_number": 1}}, "the_parted_bond_in_the_product": "Nb–Cl 3.47 Å, order 0.10", "reaction_enthalpy_at_298_K_kJ_mol": {"ωB97M-V": -131.3, "PW6B95-D3(BJ)": -134.6, "PBE0-D3(BJ)": -147.3, "r²SCAN-D4": -143.8, "CCSD(T)": -132.5, "range": "16.0 kJ/mol, 12% of their mean size", "signs": "agree"}, "of_which_zero_point_kJ_mol": 8.0, "reaction_entropy_at_298_K_J_mol_K": -162.3, "ωB97M-V_reaction_free_energy_at_1_bar_kJ_mol": {"100 °C": -70.1, "200 °C": -53.1, "300 °C": -36.2, "400 °C": -19.5}, "paths": [{"whole_spin": "singlet", "tries": 64, "path": "The lowest found. A lower one may exist.", "stages": [{"no_barrier": "On the potential the free reactants can fall together into the product with no barrier. ωB97X-D3(BJ) single points at 26 places on that approach, from +1 to -177 kJ/mol over those molecules in their lowest spins, show none over 4 kJ/mol, though one between two of them wouldn't show, and that functional and basis tend to bind more than ωB97M-V does."}], "lowest_complexes_found": [{"what": "the reactants' complex", "enthalpy_over_the_free_reactants_at_298_K_kJ_mol": {"ωB97M-V": -36.8, "PW6B95-D3(BJ)": -38.7, "PBE0-D3(BJ)": -35.1, "r²SCAN-D4": -39.6, "range": "4.5 kJ/mol, 12% of their mean size", "signs": "agree"}, "entropy_at_298_K_J_mol_K": -154.0, "parting": ["Nb–Cl 2.47 Å, order 0.73"], "forming": ["Nb–Si 3.37 Å, order 0.05", "Si–Cl 2.50 Å, order 0.46"], "other_bonds_between_the_two": ["Nb–F 2.21 Å, order 0.28"], "charge_on_the_first_reactants_atoms_e": 0.07}]}], "rates": {"no_saddle": "The methods enter only by the reaction's free energy, so their agreement says nothing of the rate's error.", "°C": [100, 200, 300, 400], "log10_rate_constant_cm3_per_molecule_and_s": {"hard spheres": [-9.5, -9.5, -9.4, -9.4]}, "ωB97M-V_log10_chance_per_collision": [0.0, 0.0, 0.0, 0.0], "ωB97M-V_limited_at_300_°C_by": "the reactants' meeting, so this is only a ceiling, and the need to line up can make the real rate far lower"}, "doubts": ["A single product has to lose its energy in collisions, so at a reactor's low pressure the rate can be far lower, or the product may fall apart in another way."], "run_times": ["search over shapes, conformers and spins, with the learned potential OrbMol-v2, 3 runs (3 to 9 atoms): 10 to 36 s each on 4 vCPUs (AMD EPYC).", "ωB97X-D3(BJ) relaxations and vibrations, and single points in four functionals, in PySCF (6 atoms): 462 s on 8 vCPUs (AMD EPYC).", "ωB97X-D3(BJ) relaxations and vibrations, and single points in four functionals, in PySCF (3 atoms): 40 s on 4 vCPUs (AMD EPYC).", "ωB97X-D3(BJ) relaxations and vibrations, and single points in four functionals, in PySCF (9 atoms): 720 s on 16 vCPUs (AMD EPYC).", "search for a reaction's path, with the learned potential OrbMol-v2 (9 atoms): 158 s on 16 vCPUs (Intel Xeon).", "ωB97X-D3(BJ) single points along a path, in PySCF (9 atoms): 443 s on 16 vCPUs (AMD EPYC).", "ωB97X-D3(BJ) relaxation of a complex, its vibrations, and single points in four functionals, in PySCF (9 atoms): 1,322 s on 16 vCPUs (AMD EPYC).", "CCSD(T) in a triple-zeta basis, and MP2 in that and a quadruple-zeta one, in PySCF (6 atoms): 583 s on 16 vCPUs (AMD EPYC).", "CCSD(T) in a triple-zeta basis, and MP2 in that and a quadruple-zeta one, in PySCF (3 atoms): 43 s on 4 vCPUs (AMD EPYC).", "CCSD(T) in a triple-zeta basis, and MP2 in that and a quadruple-zeta one, in PySCF (9 atoms): 2,894 s on 32 vCPUs (Intel Xeon)."]}